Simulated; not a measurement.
{"series": "Single impacts of Xe on bare Pt(111), at 45° from the normal, aimed at point 11 of an evenly scattered sequence", "what_changes": "the impact's energy", "about": "These values are gathered from the members' own records, and the series may have further members that aren't given here. A pair of members is compared in the methods that have both. The methods disagree on it if two put it in opposite orders, each by more than any stated margin, and it's otherwise too close to tell if one is within that margin. Signs are counted likewise. A percentage is null where the mean size is within the margin. Agreement between methods doesn't show that they're right.", "quantities": [{"quantity": "the share of its energy that the projectile takes away, in %", "methods_and_checks": ["Each value is from one trajectory of a neutral atom into a slab at rest, by Born–Oppenheimer dynamics in VASP in the functional that is named. In r²SCAN this method passed our check against measured scattering and trapping of noble gases on Pt and W, which doesn't test damage or sputtering. The periodic cells are small, which can change what leaves and the damage. Such cells were tested against much larger ones with Ar, on a learned potential. Where either cell lost an atom off its top, both lost as many in about 70%. The counts of broken bonds differed by 28% of their mean. Bonds are judged by distance."], "members": [{"member": "4 eV", "note": "In r²SCAN: The Xe is reflected, and keeps 2.28 eV (57.0% of its energy). Nothing else leaves within 443 fs. No bond is left broken or new.", "r²SCAN": 57.0}, {"member": "6.8 eV", "note": "In r²SCAN: The Xe is reflected, and keeps 3.65 eV (53.6% of its energy). Nothing else leaves within 400 fs. No bond is left broken or new.", "r²SCAN": 53.6}, {"member": "14.3 eV", "note": "In r²SCAN: The Xe is reflected, and keeps 7.40 eV (51.7% of its energy). Nothing else leaves within 338 fs. No bond is left broken or new.", "r²SCAN": 51.7}]}, {"quantity": "the projectile's greatest depth beneath the host's highest atom, in Å", "methods_and_checks": ["Each value is from one trajectory of a neutral atom into a slab at rest, by Born–Oppenheimer dynamics in VASP in the functional that is named. In r²SCAN this method passed our check against measured scattering and trapping of noble gases on Pt and W, which doesn't test damage or sputtering."], "members": [{"member": "4 eV", "r²SCAN": -1.99}, {"member": "6.8 eV", "r²SCAN": -1.86}, {"member": "14.3 eV", "r²SCAN": -1.67}]}, {"quantity": "the greatest kinetic energy of any of the slab's atoms, in eV", "methods_and_checks": ["Each value is from one trajectory of a neutral atom into a slab at rest, by Born–Oppenheimer dynamics in VASP in the functional that is named. In r²SCAN this method passed our check against measured scattering and trapping of noble gases on Pt and W, which doesn't test damage or sputtering."], "members": [{"member": "4 eV", "r²SCAN": 0.68}, {"member": "6.8 eV", "r²SCAN": 1.66}, {"member": "14.3 eV", "r²SCAN": 4.44}]}, {"quantity": "the potential energy at the step with the greatest force on the projectile, in eV", "methods_and_checks": ["Single points in VASP on structures from one r²SCAN trajectory for each member, counted from the slab at rest and the projectile far away. All the methods share those structures, and what an impact leaves is partly chance, so their agreement doesn't make a jump between members a trend. No such energy has been checked against a measurement."], "members": [{"member": "4 eV", "r²SCAN": 1.82, "r²SCAN+rVV10": 1.49, "PBEsol": 1.32, "RPBE": 2.59}, {"member": "6.8 eV", "r²SCAN": 3.05, "r²SCAN+rVV10": 2.72, "PBEsol": 2.48, "RPBE": 3.89}, {"member": "14.3 eV", "r²SCAN": 5.95, "r²SCAN+rVV10": 5.61, "PBEsol": 5.29, "RPBE": 6.87}], "agreement": {"margin": 0.2, "all methods": {"on_each_member's_sign": {"agree": 3, "disagree": 0}, "on_each_pair's_order": {"agree": 3, "disagree": 0}}, "r²SCAN+rVV10 against r²SCAN": {"on_each_member's_sign": {"agree": 3, "disagree": 0}, "on_each_pair's_order": {"agree": 3, "disagree": 0}, "mean_difference": -0.333, "mean_absolute_difference_as_percent_of_the_mean_size": 9.2, "mean_absolute_difference_in_changes_between_members_as_percent_of_their_mean_size": 0.2}, "PBEsol against r²SCAN": {"on_each_member's_sign": {"agree": 3, "disagree": 0}, "on_each_pair's_order": {"agree": 3, "disagree": 0}, "mean_difference": -0.577, "mean_absolute_difference_as_percent_of_the_mean_size": 16.0, "mean_absolute_difference_in_changes_between_members_as_percent_of_their_mean_size": 3.9}, "RPBE against r²SCAN": {"on_each_member's_sign": {"agree": 3, "disagree": 0}, "on_each_pair's_order": {"agree": 3, "disagree": 0}, "mean_difference": 0.843, "mean_absolute_difference_as_percent_of_the_mean_size": 23.4, "mean_absolute_difference_in_changes_between_members_as_percent_of_their_mean_size": 3.6}}}]}